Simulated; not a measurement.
{"property": "segregation of a dopant, solute or vacancy to a planar fault", "host": "TiN", "host_structure": "rock-salt", "fault": "top of the slip by 1/2[1 -1 0] on (1 1 0)", "guest": "Si on a site of Ti", "series": ["Guests on sites of Ti at the top of the slip by 1/2[1 -1 0] on (1 1 0) in rock-salt TiN"], "definition": "A segregation energy is that of the cell with the guest at a site, less that with it at the reference, 11.4 Å from the fault's middle. A negative one means that the fault binds the guest. The crystal has slipped by 0.50 of the vector, where its energy is highest, so a negative one lowers the barrier to slip.", "method": "r²SCAN, with plane waves and PAW, in a fixed periodic cell of 120 sites, in which the faults lie 23 Å apart and the guest 7.3 Å from its images. The learned potential PET-MAD, which knows no charge, relaxed 15 starts, with the guest or its neighbours pushed off each site. r²SCAN relaxed every atom, from each ideal site, keeping each start's symmetry, with each atomic plane's centre held sideways. The plane waves faded out smoothly about a cutoff of 510 eV, with Gaussian smearing of 0.2 eV, and energies are taken to zero width. It was relaxed on 4×4×1 k-points, and its energy is on 10×10×2. The DFT code's search for lower electronic states ran on each final structure, on the coarser mesh, and included magnetic ones. PBEsol and RPBE repeated the main sites as single points on r²SCAN's structures, at 480 and 480 eV. The structures were scaled by 0.993 for PBEsol and 1.010 for RPBE, which brings the pure host to that functional's own volume. There is no spin–orbit coupling, and no vibration or temperature. Neighbours are listed out to 2.58 Å, or to 1.22 times the nearest one's distance if that is more.", "known_errors": "These segregation energies haven't been checked against measurements. Wider or longer cells, or denser k-meshes, moved the energies of ten substitutional solutes in nonmagnetic elemental metals by 0.005 eV (5%) on average, and at most by 0.02. Larger cells weren't tried in compounds. A search with three times the starts and no symmetry changed one of 13 cases drawn at random, none of them an interstitial, by over 0.01 eV. That was Ni in TiN, by 0.06, which can leave its site in several directions. A metal's expansion is an estimate, corrected by the finer mesh's stress and a guessed stiffness, and can differ by 0.05 Å from its relaxed structure's.", "doubts": ["Some of these results are doubtful; see the notes after them."], "segregation_energy_on_the_site_nearest_the_fault's_middle_eV": {"r2SCAN": -0.366, "PBEsol": -0.212, "RPBE": -0.274}, "agreement": "The methods agree on the sign. They span 0.154, or 54% of their mean size.", "sites": [{"height_ang": 1.0, "segregation_energy_eV": {"r2SCAN": -0.366, "PBEsol": -0.212, "RPBE": -0.274}, "r2SCAN": {"without_the_guest": {"neighbours_ang": "1 N at 1.997, 2 N at 2.047, 2 N at 2.116", "bader_charge_e": 1.76}, "neighbours_ang": "1 N at 1.780, 2 N at 1.813, 2 N at 2.021", "move_off_the_site_ang": 0.01, "bader_charge_e": 3.08, "segregation_on_the_coarser_mesh_eV": -0.35}}, {"height_ang": 2.41, "segregation_energy_eV": {"r2SCAN": -0.279, "PBEsol": -0.265, "RPBE": -0.241}, "r2SCAN": {"without_the_guest": {"neighbours_ang": "2 N at 2.065, 2 N at 2.116, 2 N at 2.128", "bader_charge_e": 1.86}, "neighbours_ang": "2 N at 1.854, 2 N at 1.982, 2 N at 2.005", "move_off_the_site_ang": 0.04, "bader_charge_e": 3.08, "segregation_on_the_coarser_mesh_eV": -0.282}}, {"height_ang": 3.91, "segregation_energy_eV": {"r2SCAN": 0.3}, "r2SCAN": {"without_the_guest": {"neighbours_ang": "2 N at 2.116, 4 N at 2.124", "bader_charge_e": 1.81}, "neighbours_ang": "2 N at 1.929, 2 N at 1.952, 2 N at 1.977", "move_off_the_site_ang": 0.05, "bader_charge_e": 3.08, "segregation_on_the_coarser_mesh_eV": 0.309}}, {"height_ang": 9.9, "segregation_energy_eV": {"r2SCAN": 0.064}, "r2SCAN": {"without_the_guest": {"neighbours_ang": "6 N at 2.116", "bader_charge_e": 1.83}, "neighbours_ang": "2 N at 1.939, 4 N at 1.959", "move_off_the_site_ang": 0.01, "bader_charge_e": 3.07, "segregation_on_the_coarser_mesh_eV": 0.07}}, {"height_ang": 11.39, "role": "the reference", "stands_at_eV": 0.0, "r2SCAN": {"without_the_guest": {"neighbours_ang": "6 N at 2.116", "bader_charge_e": 1.83}, "neighbours_ang": "4 N at 1.945, 2 N at 1.967", "move_off_the_site_ang": 0.0, "bader_charge_e": 3.06}}], "relaxation_volume_at_the_reference_from_the_cell's_pressure_r2SCAN_ang3": -2.9, "clean_fault_r2SCAN": {"energy_mJ_per_m2": 1446, "expansion_along_the_normal_ang": 0.37, "volume_for_each_site_ang3": 9.63}, "perfect_crystal_r2SCAN": {"space_group": "Fm-3m (225)", "unstrained_cell_to_which_the_indices_refer": {"a_ang": 4.232, "b_ang": 4.232, "c_ang": 4.232, "alpha": 90.0, "beta": 90.0, "gamma": 90.0}, "bulk_modulus_at_fixed_shape_and_sites_GPa": 296}, "structures_r2SCAN": {"about": "The atoms are those nearest the guest, in Å from it, with z along the fault's normal.", "cell_ang": [[5.985, -4.232, 0.0], [5.985, 4.232, 0.0], [0.0, -2.116, 22.804]], "at_a_height_of_1.0_ang": ["Si 0.000 0.000 0.000", "N 0.000 0.000 -1.780", "N -1.381 0.001 1.175", "N 1.381 0.001 1.175", "N 0.000 -2.020 -0.012", "N 0.000 2.021 -0.013", "Ti 0.000 0.001 2.913", "Ti 0.000 -2.162 -2.014", "Ti 0.000 2.163 -2.014", "Ti -1.505 -2.172 1.382", "Ti 1.505 -2.172 1.382", "Ti -1.504 2.173 1.383", "Ti 1.504 2.173 1.383", "Ti 3.005 0.000 -0.035", "Ti -3.005 0.000 -0.035", "N 0.000 -2.112 2.890", "N 0.000 2.113 2.890", "N 2.990 0.000 -2.004", "N -2.990 0.000 -2.004", "N 2.993 2.117 -0.042", "N -2.993 2.117 -0.042", "Ti -1.489 0.001 -3.408", "Ti 1.489 0.001 -3.408"], "at_the_reference": ["Si 0.000 0.000 0.000", "N 1.376 0.000 -1.375", "N -1.376 0.000 1.375", "N 1.376 0.000 1.375", "N -1.376 0.000 -1.375", "N 0.000 -1.967 0.000", "N 0.000 1.967 0.000", "Ti 3.011 0.000 0.000", "Ti -3.011 0.000 0.000", "Ti 1.513 -2.146 1.497", "Ti -1.513 2.146 -1.497", "Ti 1.513 2.146 -1.497", "Ti -1.513 -2.146 1.497", "Ti 1.513 -2.146 -1.498", "Ti -1.513 2.146 1.498", "Ti 1.513 2.146 1.498", "Ti -1.513 -2.146 -1.498", "Ti 0.000 0.000 -3.025", "Ti 0.000 0.000 3.025", "N 0.000 -2.117 2.984", "N 0.000 -2.117 -2.983", "N 0.000 2.117 2.983", "N 0.000 2.117 -2.983", "N -2.993 2.116 0.000", "N 2.993 2.116 0.000"]}, "notes_on_the_results": {"doubts": ["The two farthest sites differ by 0.064 eV, or 17% of the largest energy near the fault, so the reference is that uncertain."]}, "run_times": ["r²SCAN relaxation of the perfect crystal, in the DFT code (2 atoms): 21 s on 8 vCPUs (AMD EPYC).", "r²SCAN single points of the perfect crystal, in the DFT code (30 atoms): 442 s on 8 vCPUs (AMD EPYC).", "r²SCAN relaxations and single points along a slip, in the DFT code, 6 runs (30 atoms): 153 to 212 s each on 16 vCPUs (AMD EPYC).", "a search of a guest's sites and forms on the learned potential PET-MAD (120 atoms): 62 s on 16 vCPUs (AMD EPYC).", "r²SCAN runs of the wide cell without a guest, in the DFT code, 2 runs (120 atoms): 260 to 891 s each on 16 vCPUs (AMD EPYC, Intel Xeon).", "r²SCAN relaxation and single point of a guest at one site, in the DFT code, 5 runs (120 atoms): 1,154 to 5,383 s each on 16 vCPUs (Intel Xeon, Intel Xeon 6975P-C).", "PBEsol search for the perfect crystal's volume, in the DFT code (2 atoms): 8 s on 8 vCPUs (AMD EPYC).", "PBEsol single points on r²SCAN's structures, in the DFT code, 3 runs (120 atoms): 316 to 553 s each on 16 vCPUs (AMD EPYC 9755, Intel Xeon, Intel Xeon 6975P-C).", "RPBE search for the perfect crystal's volume, in the DFT code (2 atoms): 6 s on 8 vCPUs (AMD EPYC).", "RPBE single points on r²SCAN's structures, in the DFT code, 3 runs (120 atoms): 335 to 1,166 s each on 16 vCPUs (AMD EPYC, Intel Xeon, Intel Xeon 6975P-C)."]}